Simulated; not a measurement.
{"film": "amorphous In–Al oxide (In:Al = 2:1)", "defect": "an oxygen vacancy", "series": "Oxygen vacancies in amorphous In–Al oxide (In:Al = 2:1), from site to site", "method": "Plane-wave PAW DFT in our DFT code, at the one k-point (¼, ¼, ¼) and at the film's own fixed lattice. r²SCAN found the structures, with the middle of a smooth cutoff at 330 eV in the searches and then at 540 eV. HSE06, DD-PBE0 and HISS are single points at those structures, at 510 eV. DD-PBE0 has 1/ε∞ = 0.284 of exact exchange, by the film's calculated ε∞, and HISS is a double range-separated hybrid. An even number of electrons was relaxed without spin, and then tested for a lower magnetic state in r²SCAN, but in the hybrids only at saddles with a narrow gap. \"HSE06, relaxed\" is no single point, but has each structure converged again in HSE06. At each charge DFT relaxed starting structures about the site, and for a full shell that stayed there a learned potential proposed more. The lowest form at the site was taken, which needn't be the lowest in the cell. Where hops were searched, it then settled, step by step, into any lower minimum that it reaches with its electrons kept, either over less than 0.2 eV or, if that minimum is no hop away, by a way no higher than its lowest hop. Values are for the settled form unless they say otherwise. A vacancy lies at that O site of the perfect film which is left over when all O are matched to those by the least movement, so it can move while trapped electrons stay on some of the same metals. An ionised one often settles at another site, and its main level then includes that move. Annealing, which wasn't done, would let an ionised one find lower sites and the glass close up further about it, and so raise its levels. Where no other start held two electrons, some moved metals or an O by 1 to 3 Å to make room for them, and how fast such a form arises is unknown. A hop moves an O or H by over 1.5 Å to another site, or changes what an H is bonded to. It keeps any trapped electrons at every minimum and saddle on its way, and in r²SCAN has a barrier back of at least 0.15 eV. Its barrier is r²SCAN's highest saddle over the start, with no zero-point energy or correction for images. Where it has several, those within 0.1 eV of that one were tested too, and some lower ones, as where its prefactor is large. Its rate adds the waiting time over any of them that lengthens the wait by a quarter or more in some method. An untested one may still be the slowest. A rate is along that one way, and counts no time in any minimum but the start. A hop's end may fall further. A single hop may be undone, so these aren't the activation energies of diffusion. Climbing-image nudged elastic bands (NEBs) ran towards the likeliest neighbouring minima. A saddle was sought at each hump, and any that converged was relaxed down both sides, until saddles, or NEBs with no hump, joined the two ends, or a few rounds had run. The lowest hops found are given, with each sort of end in turn. Rates are from harmonic transition-state theory with quantum modes and no thermal expansion, times Skodje and Truhlar's tunnelling factor for a parabolic barrier. A prefactor is one saddle's rate divided by exp(−barrier/kT), so it includes the zero-point energy, which the barrier leaves out. Every method's rate has r²SCAN's prefactor, in which any other mode within 15 cm⁻¹ of zero counts as 15. The modes are the whole cell's, at the lower cutoff. Structures and charges are r²SCAN's. A metal counts as bonded to O and to H within 2.65 and 2.45 Å for In and 2.35 and 2.2 Å for Al. A bond to O is broken or made if it passes that by 0.15 Å on both sides. Coordinates are in Å from the O, the vacant site, the H or the middle of two H.", "film's_making": "The film is modelled by 6 cubic and periodic cells of 150 atoms, with no surface and no hydrogen of their own. They're fully oxidised (In at +3, Al at +3), so no cation dopes them, and they have no carriers. A learned potential cooled each from a melt, at 30 K/ps from 1,900 to 700 K, at no pressure. Its cations began mixed at random, and cells so small can't show whether they would separate. r²SCAN relaxed the cells to zero pressure, though a cube keeps a shear stress, mostly of 1 to 2 GPa, and aged them: it put a vacancy (neutral, and +2) or a proton at each O, or a hydride beside each metal atom, relaxed, undid that and relaxed again, and kept forms that were over 0.04 eV lower with no O–O or metal–metal bond. A wider search can still find lower ones. A sputtered or ALD film isn't made so, and its structure may differ.", "known_errors": "A random sample of defects was repeated, across some tens of amorphous oxides of In or Sn with various other cations. At the same structures, 55 r²SCAN barriers differed in VASP by 0.04 eV (root mean square; 5% of their mean). Against the RPA at the same structures, 227 barriers differed by 14% of their mean in r²SCAN, 8% in HSE06, 7% in DD-PBE0 and 18% in HISS (root mean squares). On average r²SCAN's were 7% lower, and HISS's 7% higher. The following tests are of the same methods in amorphous In–Ga–Zn oxides, and not in this film. At 34 sites r²SCAN's search was repeated with twice the effort and another seed. Of their 50 lowest barriers, 37 stayed within 0.05 eV. The rest moved by a median of 24%, and three several-fold, mostly as the defect began in another form. At the full cutoff and with opposite finite differences, 12 hops' r²SCAN prefactors moved by 0.08 of a decade (root mean square; 20%), but the harmonic approximation itself wasn't tested. Converged again in cells eight times as large, in r²SCAN at the lower cutoff, 61 barriers moved by 0.10 eV (root mean square; 12% of their mean), and most where the defect rearranges the film widely. Nine more had saddles whose filled level lay over r²SCAN's conduction edge or within 0.3 eV of it, and at least four of those ionised. Even with their electrons kept at the defect, the nine fell by 25% on average (17% in HSE06 at those structures), and two by over 75%. ", "lab_check": "Nothing that this method gives for defects in this film has been checked against measurements. Against six measured amorphous oxides with Sn or Mg, HSE06's gaps were on average 31% too narrow, and HISS's and DD-PBE0's 12 and 15% off (root mean squares). What follows is of the same method in oxides of In, Ga and Zn alone. We found no measured barrier or rate that is known to be this defect's, so these values are unchecked. Models of films' anneals and transistors' drift that were built on like calculations have missed their tests against measurements.", "cell": {"atoms": "In40 Al20 O90", "side_Å": 12.43, "film's_density_g/cm³": 5.73}, "site": "cell 5, site 133 (In4), an O that was chosen at random, apart from its cell's others, but its defect then led to a lower form of the cell, in which it needn't be a typical one", "charges": [{"charge": "+2", "start": {"vacant_O_site_in_the_perfect_film,_which_isn't_the_chosen_one": {"its_metals_(and_how_many_O_each_has)": "In at 2.13 Å (6 O), In at 2.22 Å (6 O), In at 2.27 Å (6 O), In at 2.29 Å (6 O)", "Bader_charge_e": -1.3, "electron's_potential_energy_over_the_mean_at_O_eV": 0.05}}, "search": "18 relaxations at neighbouring places, 38 NEBs and 36 saddles", "hops": [{"hop": "the vacancy moves", "saddles_on_the_way": 3, "at_the_highest": "a rearrangement on the way", "film's_change": {"furthest_move": "O by 2.44 Å", "move_over_0.5_Å": "4 O and 1 In", "bonds_broken": "4 In–O and 1 Al–O", "bonds_made": "4 In–O"}, "saddle": {"its_unstable_mode_moves_most": "In", "moving_O's_metals": "In at 2.10 Å (5 O), In at 2.18 Å (6 O), In at 2.21 Å (5 O), In at 2.63 Å (6 O)", "atoms_within_3.5_Å_of_the_moving_O_xyz": "O 0.00 0.00 0.00; In -0.75 0.70 1.84; In -0.29 -0.40 -2.12; In 2.21 -0.01 -0.09; In 0.06 -2.38 1.12; O 1.97 -1.80 0.93; O -0.39 -2.59 -1.24; O 1.84 -0.85 -2.08; O 1.26 0.96 2.53; O -2.79 0.63 1.12; O -0.49 -1.19 2.90; O 2.40 2.02 -0.54; O -2.40 -0.11 -2.31; O -0.24 1.58 -3.01", "imaginary_wavenumber_cm⁻¹": 54}, "end": {"metals_about_the_emptied_site": "In3Al"}, "end_over_the_start_eV": {"r²SCAN": -0.56, "HSE06": -0.6, "DD-PBE0": -0.62, "HISS": -0.74, "HSE06, relaxed": -0.58}, "barrier_eV": {"r²SCAN": 0.27, "HSE06": 0.22, "DD-PBE0": 0.2, "HISS": 0.15, "HSE06, relaxed": 0.23}, "barrier's_range_across_methods": {"eV": 0.12, "percent_of_their_mean": 56}, "zero-point_change_eV": 0.02, "other_saddles_that_slow_it": [{"over_r²SCAN's_highest_eV": {"r²SCAN": -0.06, "HSE06": -0.1, "DD-PBE0": -0.12, "HISS": -0.18}, "imaginary_wavenumber_cm⁻¹": 82, "zero-point_change_eV": 0.03, "prefactor_THz": {"100 °C": 3.0, "250 °C": 3.9, "400 °C": 4.4}}, {"over_r²SCAN's_highest_eV": {"r²SCAN": -0.08, "HSE06": -0.09, "DD-PBE0": -0.09, "HISS": -0.12}, "imaginary_wavenumber_cm⁻¹": 118, "zero-point_change_eV": 0.02, "prefactor_THz": {"100 °C": 4.9, "250 °C": 6.3, "400 °C": 7.1}}], "rates": {"100 °C": {"prefactor_THz": 8.4, "log10_of_the_rate_per_second": {"r²SCAN": 9.1, "HSE06": 9.9, "DD-PBE0": 10.1, "HISS": 10.9, "HSE06, relaxed": 9.8}, "range_in_decades": 1.8}, "250 °C": {"prefactor_THz": 10.0, "log10_of_the_rate_per_second": {"r²SCAN": 10.2, "HSE06": 10.8, "DD-PBE0": 10.9, "HISS": 11.5, "HSE06, relaxed": 10.7}, "range_in_decades": 1.4}, "400 °C": {"prefactor_THz": 11.0, "log10_of_the_rate_per_second": {"r²SCAN": 10.7, "HSE06": 11.2, "DD-PBE0": 11.3, "HISS": 11.8, "HSE06, relaxed": 11.1}, "range_in_decades": 1.1}}, "notes": ["Its rates count the other saddles given too, while the barrier and the prefactor beside them are those of r²SCAN's highest alone. A height over it is from single points at both saddles, as the search left them, with spin tested only at a narrow gap. Relaxed HSE06 takes HSE06's."]}, {"hop": "the vacancy moves", "saddles_on_the_way": 2, "film's_change": {"furthest_move": "O by 2.42 Å", "move_over_0.5_Å": "4 O and 2 In", "bonds_broken": "5 In–O", "bonds_made": "5 In–O"}, "saddle": {"its_unstable_mode_moves_most": "O", "moving_O's_metals": "In at 2.01 Å (5 O), In at 2.05 Å (4 O)", "atoms_within_3.5_Å_of_the_moving_O_xyz": "O 0.00 0.00 0.00; In 0.39 0.50 -1.91; In -1.07 0.79 1.55; O -0.70 -2.25 1.44; In 1.21 -1.51 2.00; O 0.46 0.26 2.90; In -1.61 -2.57 -0.49; O -0.26 -2.43 -2.00; O -1.04 2.80 1.05; O 2.06 -2.41 0.29; O 2.29 1.63 -1.69; O -0.28 2.56 -2.17; O 1.98 -0.68 -2.73; In 3.13 1.41 0.20", "imaginary_wavenumber_cm⁻¹": 114}, "end": {"metals_about_the_emptied_site": "In4"}, "end_over_the_start_eV": {"r²SCAN": 0.51, "HSE06": 0.47, "DD-PBE0": 0.47, "HISS": 0.44, "HSE06, relaxed": 0.47}, "barrier_eV": {"r²SCAN": 1.04, "HSE06": 0.94, "DD-PBE0": 0.93, "HISS": 0.87, "HSE06, relaxed": 0.95}, "barrier's_range_across_methods": {"eV": 0.16, "percent_of_their_mean": 17}, "zero-point_change_eV": 0.01, "rates": {"100 °C": {"prefactor_THz": 8.8, "log10_of_the_rate_per_second": {"r²SCAN": -1.0, "HSE06": 0.2, "DD-PBE0": 0.3, "HISS": 1.2, "HSE06, relaxed": 0.2}, "range_in_decades": 2.2}, "250 °C": {"prefactor_THz": 10.0, "log10_of_the_rate_per_second": {"r²SCAN": 3.0, "HSE06": 3.9, "DD-PBE0": 4.0, "HISS": 4.6, "HSE06, relaxed": 3.9}, "range_in_decades": 1.6}, "400 °C": {"prefactor_THz": 11.0, "log10_of_the_rate_per_second": {"r²SCAN": 5.3, "HSE06": 6.0, "DD-PBE0": 6.0, "HISS": 6.5, "HSE06, relaxed": 6.0}, "range_in_decades": 1.2}}}, {"hop": "the vacancy moves", "saddles_on_the_way": 2, "film's_change": {"furthest_move": "O by 2.32 Å", "move_over_0.5_Å": "7 O and 3 In", "bonds_broken": "4 In–O and 1 Al–O", "bonds_made": "8 In–O and 1 Al–O"}, "saddle": {"its_unstable_mode_moves_most": "O", "moving_O's_metals": "In at 2.01 Å (4 O), In at 2.02 Å (4 O)", "atoms_within_3.5_Å_of_the_moving_O_xyz": "O 0.00 0.00 0.00; In -1.17 -1.53 0.56; In 1.28 0.89 -1.28; Al 1.87 -1.19 1.08; O 2.74 0.01 -0.11; In -1.95 1.75 0.88; O -1.82 -0.15 2.08; O -0.13 2.11 1.81; O 0.50 -2.27 1.58; In 0.05 0.48 3.08; O 0.66 0.04 -3.07; O -1.58 -1.58 -2.25; O 1.99 -0.31 2.64; O 1.24 2.89 -1.45", "imaginary_wavenumber_cm⁻¹": 231}, "end": {"metals_about_the_emptied_site": "In2Al"}, "end_over_the_start_eV": {"r²SCAN": -0.46, "HSE06": -0.45, "DD-PBE0": -0.45, "HISS": -0.45, "HSE06, relaxed": -0.46}, "barrier_eV": {"r²SCAN": 1.04, "HSE06": 1.01, "DD-PBE0": 1.01, "HISS": 1.01, "HSE06, relaxed": 1.01}, "barrier's_range_across_methods": {"eV": 0.03, "percent_of_their_mean": 3}, "zero-point_change_eV": -0.02, "rates": {"100 °C": {"prefactor_THz": 130.0, "log10_of_the_rate_per_second": {"r²SCAN": 0.1, "HSE06": 0.5, "DD-PBE0": 0.4, "HISS": 0.5, "HSE06, relaxed": 0.4}, "range_in_decades": 0.4}, "250 °C": {"prefactor_THz": 130.0, "log10_of_the_rate_per_second": {"r²SCAN": 4.1, "HSE06": 4.4, "DD-PBE0": 4.3, "HISS": 4.4, "HSE06, relaxed": 4.3}, "range_in_decades": 0.3}, "400 °C": {"prefactor_THz": 130.0, "log10_of_the_rate_per_second": {"r²SCAN": 6.3, "HSE06": 6.6, "DD-PBE0": 6.5, "HISS": 6.6, "HSE06, relaxed": 6.5}, "range_in_decades": 0.2}}}]}, {"charge": "0", "start": {"vacant_O_site_in_the_perfect_film": {"its_metals_(and_how_many_O_each_has)": "In at 2.13 Å (6 O), In at 2.17 Å (5 O), In at 2.17 Å (6 O), In at 2.19 Å (6 O)", "Bader_charge_e": -1.29, "electron's_potential_energy_over_the_mean_at_O_eV": -0.24}, "trapped_electrons": {"of_the_highest_filled_level": "In with 5 O has 19% (and gains 0.56 e), In with 5 O has 11% (and gains 0.30 e), In with 5 O has 7% (and gains 0.19 e)", "closest_of_those_metals": "In–In at 3.08 Å, against 3.48 in the perfect film"}}, "search": "11 relaxations at neighbouring places, 13 NEBs and 13 saddles", "ionising": "It can give electrons to the conduction band. In r²SCAN the lowest such way found has its top 0.34 eV over the start. That is only an upper bound, and has no rate, since the band lies well over its true edge at this k-point. That way is lower than any hop that was found at this charge, so in r²SCAN it would probably ionise first.", "hops": [{"hop": "the vacancy moves", "saddles_on_the_way": 2, "film's_change": {"furthest_move": "O by 2.08 Å", "move_over_0.5_Å": "5 O and 2 In", "bonds_broken": "6 In–O and 1 Al–O", "bonds_made": "2 In–O"}, "saddle": {"its_unstable_mode_moves_most": "O", "moving_O's_metals": "In at 1.99 Å (5 O), In at 2.08 Å (6 O)", "atoms_within_3.5_Å_of_the_moving_O_xyz": "O 0.00 0.00 0.00; In -0.24 -1.88 -0.58; In -1.47 1.45 -0.25; O -0.81 1.62 1.89; O 0.42 2.62 -0.64; In 1.15 2.25 1.43; O 2.65 0.67 1.07; O -2.36 -1.60 -0.73; O 2.00 -2.20 -0.40; In -0.58 -0.28 2.95; Al 1.18 1.98 -2.15; In 2.44 -1.35 1.53; O -1.78 1.26 -2.49; O -0.34 -2.09 -2.64", "imaginary_wavenumber_cm⁻¹": 121}, "end": {"trapped_electrons": {"of_the_highest_filled_level": "In with 3 O has 24% (and gains 0.66 e), In with 5 O has 13% (and gains 0.42 e)", "closest_of_those_metals": "In–In at 2.94 Å, against 3.20 in the perfect film"}, "metals_about_the_emptied_site": "In3Al"}, "end_over_the_start_eV": {"r²SCAN": 1.14, "HSE06": 1.0, "DD-PBE0": 0.95, "HISS": 0.81, "HSE06, relaxed": 1.0}, "barrier_eV": {"r²SCAN": 1.35, "HSE06": 1.16, "DD-PBE0": 1.09, "HISS": 0.92, "HSE06, relaxed": 1.16}, "barrier's_range_across_methods": {"eV": 0.43, "percent_of_their_mean": 37}, "zero-point_change_eV": 0.05, "rates": {"100 °C": {"prefactor_THz": 1.5, "log10_of_the_rate_per_second": {"HSE06": -3.4, "DD-PBE0": -2.6, "HISS": -0.3, "HSE06, relaxed": -3.4}, "range_in_decades": 3.2}, "250 °C": {"prefactor_THz": 2.1, "log10_of_the_rate_per_second": {"HSE06": 1.2, "DD-PBE0": 1.8, "HISS": 3.4, "HSE06, relaxed": 1.2}, "range_in_decades": 2.2}, "400 °C": {"prefactor_THz": 2.5, "log10_of_the_rate_per_second": {"HSE06": 3.7, "DD-PBE0": 4.2, "HISS": 5.5, "HSE06, relaxed": 3.7}, "range_in_decades": 1.7}}}], "notes": ["The search went on past any minimum in which its electrons stayed on the same two metals, or in the same lone pair of a Sn, Sb or Ge, and counted that as its own site.", "At the start, in r²SCAN, the highest filled level lies over the conduction edge or within 0.3 eV of it, so in a larger cell the band may take its electrons."]}], "note_on_the_runs": "A run of rough relaxations has up to four, with the time of all and the steps of the longest.", "run_times": ["rough r²SCAN relaxations of a search, in our DFT code, 21 runs (149 atoms): 184 to 618 s each on 4 vCPUs (AMD EPYC, Intel Xeon).", "rough r²SCAN bands, with their saddles and descents, in our DFT code, 130 runs (149 atoms): 128 to 3,922 s each on 4 vCPUs (AMD EPYC, Intel Xeon).", "r²SCAN saddle search and single point, in our DFT code, 5 runs (149 atoms): 149 to 447 s each on 8 vCPUs (AMD EPYC, Intel Xeon).", "single points in HSE06, DD-PBE0, HISS, with the search for lower states, in our DFT code, 8 runs (149 atoms): 33 to 63 s each on one H100.", "HSE06 saddle search and single point, in our DFT code, 4 runs (149 atoms): 25 to 45 s each on one H100.", "r²SCAN relaxation and single point, in our DFT code, 4 runs (149 atoms): 117 to 256 s each on 8 vCPUs (AMD EPYC, Intel Xeon).", "HSE06 relaxation and single point, in our DFT code, 4 runs (149 atoms): 19 to 27 s each on one H100.", "the whole cell's rough r²SCAN force constants, by finite differences, in our DFT code, 8 runs (149 atoms): 114 to 174 s each on one H100.", "single points in r²SCAN, HSE06, DD-PBE0, HISS, with the search for lower states, in our DFT code, 3 runs (149 atoms): 41 to 43 s each on one H100."]}